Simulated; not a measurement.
{"material": "Pm-3m SmRh(110) on P4/nmm SrHCl(001)", "family": "metals on semiconductors and insulators", "design": {"substrate": "SrHCl", "film": "SmRh", "fit": 1}, "method": "One abrupt interface between two stoichiometric slabs in vacuum, at 0 K, with the film strained to the substrate. Indices are on the axes of each space group's standard setting. Each crystal was relaxed beforehand in r²SCAN+rVV10 in VASP. The learned potential PET-MAD ranked its faces and endings, and with D3 chose the arrangement, and but for magnetic metals and some other magnets set the film's thinning and inner displacements and each slab's far face, which DFT holds as they are. r²SCAN+rVV10 in our DFT code (PAW, 480 eV, dipole correction) relaxed up to 6 Å on each side of the interface, and the same atoms of each slab alone, for up to three pairs of endings. The values are those of the pair with the highest work of separation less the cost of its two cuts, which is the potential's less what the bare slabs gain in DFT. Band edges are those of the unstrained bulk crystals in HSE06, plus any spin–orbit shift from r²SCAN in VASP, lined up by the atoms' potentials in each slab's middle, and followed to the interface along any field there.", "check_against_measurements": {"summary": "The barriers were compared with published measurements on 249 pairs, whatever face was measured and with a pair's two barriers related by its measured gap, and were 0.45 eV off for electrons and 0.53 for holes (root mean square), with the largest misses on wide gaps. Their differences between two substrates under one metal beat predicting none, though for electrons only narrowly without the gaps of over 5 eV, but those between two metals on one substrate didn't: they were 0.44 eV off against 0.38, though 70% of those measured at 0.2 eV or more had the right sign. The works were compared with those of 62 pairs, mostly from liquid drops on ceramics or glass and then raised by 28% (the median by which the solid metals' calculated surface energies exceed their liquids' measured surface tensions), and were 0.76 J/m² too high on average, most of all on nitrides, SiC and diamond, and their differences were worse than predicting none (1.04 against 0.54 J/m²). The dipole is unchecked. Where two metals' barriers were calculated to differ by 0.65 eV or more, the measured difference was typically a third of that, so a ranking of metals is the calculation's, and may not hold in real contacts. The 25 electron barriers that were calculated at 0.6 eV or less, with 1.5 eV or more for holes, were 0.5 eV too low on average. About a fifth of the library was added after this comparison: most of its magnets, ordered alloys and semimetals, every crystal of over 24 atoms, and those with Pr, Nd or a noble gas. Eleven electron barriers with those metals, seven of them Cr's, were then 0.77 eV off, or 0.43 without Cr on BN, which was 2.2 eV too low. Three more were stopped unfinished.", "properties": {"electron barrier": {"bar": "missed, with an error in a change of substrate of 0.63 eV, against a bar of 0.40 and 1.31 for predicting no change", "least_change_taken_as_resolved": "0.65 eV"}, "hole barrier": {"bar": "missed, with an error in a change of substrate of 0.80 eV, against a bar of 0.40 and 1.71 for predicting no change", "least_change_taken_as_resolved": "0.8 eV"}}, "failed": {"a barrier's change between two metals on one substrate": "an error of 0.44 eV, against a bar of 0.40 and 0.38 for predicting no change", "work of separation": "an error in a change of 1.04 J/m², against a bar of 0.45 and 0.54 for predicting no change"}}, "warnings": ["The 4f electrons of Sm are held in the core, as for a trivalent atom, by pslibrary's PAW files with an added f projector that was set by agreement with VASP.", "Nothing tests how far the two crystals would react in time, or whether this interface could be grown. Other faces, endings or oxygen contents can give very different values."], "caution": "Some of these results are doubtful; see the notes after them.", "substrate": {"formula": "SrHCl", "space_group": "P4/nmm", "lattice_lengths_A": [4.085, 4.085, 6.942], "face": "(001)", "cells_in_the_ending": 1, "outer_planes_before_relaxing": "Cl, Sr at 1.0 Å, H₂ at 2.4 Å", "on_the_relaxed_bare_face": "each element's outermost atom lies at a depth of 0.0 Å for Cl, 1.1 Å for Sr and 2.5 Å for H", "hse06_gap_eV": 5.04, "r2scan_rvv10_gap_without_spin_orbit_coupling_eV": 4.34, "spin_orbit_coupling_included": true, "bare_ionisation_energy_eV": 6.93, "bare_electron_affinity_eV": 1.88}, "film": {"formula": "SmRh", "space_group": "Pm-3m", "lattice_lengths_A": [3.468, 3.468, 3.468], "face": "(110)", "cells_in_the_ending": 1, "outer_planes_before_relaxing": "SmRh, SmRh at 2.5 Å", "on_the_relaxed_bare_face": "each element's outermost atom lies at a depth of 0.0 Å for Sm and 0.3 Å for Rh", "note": "The lattice lengths are the unstrained crystal's, and the bare levels the strained film's.", "bare_work_function_eV": 3.52}, "fit": "6 cells of SmRh(110) on 6 of SrHCl(001), with [1-12] along [100], in 100.1 Å² and 168 atoms; the film is strained by +2.0% and −3.8% in the plane and +1.0% along its normal", "values": {"electron_barrier_eV": 1.01, "hole_barrier_eV": 4.03, "work_of_separation_J_per_m2": 0.46, "shortest_distance_across_A": 2.75, "interface_dipole_eV": 0.63}, "standard_errors": {}, "definitions": {"electron_barrier_eV": "The substrate's conduction edge less the Fermi level.", "hole_barrier_eV": "The Fermi level less the substrate's valence edge.", "work_of_separation_J_per_m2": "The energy to part the interface into two relaxed slabs, with the film still strained.", "shortest_distance_across_A": "The shortest distance between an atom of the substrate and one of the film.", "interface_dipole_eV": "How far joining raises the film's levels against the substrate's, from where a common vacuum level puts them."}, "search": ["the learned potential PET-MAD, with D3's dispersion, relaxed 32 placings, and has a work of separation of 0.47 J/m² for this one", "SrHCl ends, before relaxing and in one cell of its face, in Cl, Sr at 1.0 Å, H₂ at 2.4 Å", "SmRh ends, before relaxing and in one cell of its face, in SmRh, SmRh at 2.5 Å", "the potential has no spin, and was given Y in place of Sm"], "other_endings": [], "bonding": "shortest distance across 2.75 Å (Rh–Cl, the film's atom first); contacts within 1.17 times their covalent radii and 0.7 Å of both atoms' shortest: Rh–Cl 1.0 per nm² at 2.75 Å, Sm–Cl 7.0 per nm² at 2.85–3.20 Å, Rh–Sr 1.0 per nm² at 3.92 Å, Sm–Sr 1.0 per nm² at 4.02 Å", "structure": {"cell_A": [[8.169, 0.0, 0.0], [0.0, 12.254, 0.0], [0.0, 0.0, 44.8]], "symbols": "Cl Sr H H Sr Cl Cl Sr H H Sr Cl Cl Sr H H Sr Cl Cl Sr H H Sr Cl Cl Sr H H Sr Cl Cl Sr H H Sr Cl Cl Sr H H Sr Cl Cl Sr H H Sr Cl Cl Sr H H Sr Cl Cl Sr H H Sr Cl Cl Sr H H Sr Cl Cl Sr H H Sr Cl Cl Sr H H Sr Cl Cl Sr H H Sr Cl Cl Sr H H Sr Cl Cl Sr H H Sr Cl Cl Sr H H Sr Cl Cl Sr H H Sr Cl Sm Rh Sm Rh Sm Rh Sm Rh Sm Rh Sm Rh Sm Rh Sm Rh Sm Rh Sm Rh Sm Rh Sm Rh Sm Rh Sm Rh Sm Rh Sm Rh Sm Rh Sm Rh Sm Rh Sm Rh Sm Rh Sm Rh Sm Rh Sm Rh Sm Rh Sm Rh Sm Rh Sm Rh Sm Rh Sm Rh", "substrate_atoms": 108, "positions_from_the_learned_potential_A": [[2.04, 0.0, 6.88], [0.0, 2.05, 7.99], [0.0, 0.0, 9.4], [2.04, 2.04, 9.4], [2.04, 0.0, 10.79], [0.0, 2.04, 11.85], [2.04, 0.0, 13.9], [0.0, 2.04, 14.94], [0.0, 0.0, 16.35], [2.04, 2.04, 16.35], [2.04, 0.0, 17.75], [0.0, 2.04, 18.79], [2.04, 0.0, 20.84], [0.01, 2.03, 21.87], [0.0, 0.03, 23.32], [2.03, 2.04, 23.36], [2.03, 12.22, 24.84], [0.02, 2.01, 25.84], [2.04, 4.09, 6.88], [0.0, 6.13, 7.99], [0.0, 4.09, 9.4], [2.04, 6.13, 9.4], [2.04, 4.09, 10.79], [0.0, 6.13, 11.85], [2.04, 4.08, 13.9], [0.0, 6.13, 14.94], [0.0, 4.08, 16.35], [2.04, 6.13, 16.35], [2.04, 4.08, 17.75], [0.0, 6.13, 18.79], [2.04, 4.08, 20.84], [8.16, 6.13, 21.83], [8.16, 4.06, 23.28], [2.04, 6.13, 23.23], [2.03, 4.15, 24.64], [8.12, 6.19, 25.61], [2.04, 8.17, 6.88], [0.0, 10.21, 7.99], [0.0, 8.17, 9.4], [2.04, 10.21, 9.4], [2.04, 8.17, 10.79], [0.0, 10.21, 11.85], [2.04, 8.17, 13.9], [0.0, 10.21, 14.94], [0.0, 8.17, 16.35], [2.04, 10.21, 16.35], [2.04, 8.17, 17.75], [0.0, 10.21, 18.79], [2.04, 8.17, 20.84], [0.01, 10.22, 21.89], [8.17, 8.15, 23.23], [2.06, 10.23, 23.27], [2.05, 8.15, 24.55], [0.02, 10.15, 25.58], [6.13, 0.0, 6.88], [4.09, 2.05, 7.99], [4.09, 0.0, 9.4], [6.12, 2.04, 9.4], [6.13, 0.0, 10.79], [4.08, 2.04, 11.85], [6.13, 0.0, 13.9], [4.08, 2.04, 14.94], [4.08, 0.0, 16.35], [6.13, 2.04, 16.35], [6.13, 0.0, 17.75], [4.08, 2.04, 18.79], [6.13, 0.0, 20.84], [4.06, 2.03, 21.86], [4.07, 0.05, 23.35], [6.11, 2.02, 23.34], [6.12, 12.22, 24.65], [3.89, 2.3, 26.0], [6.13, 4.09, 6.88], [4.09, 6.13, 7.99], [4.09, 4.09, 9.4], [6.12, 6.13, 9.4], [6.13, 4.09, 10.79], [4.08, 6.13, 11.85], [6.13, 4.08, 13.9], [4.08, 6.13, 14.94], [4.08, 4.08, 16.35], [6.13, 6.13, 16.35], [6.13, 4.08, 17.75], [4.08, 6.13, 18.79], [6.13, 4.08, 20.84], [4.11, 6.12, 21.84], [4.09, 4.05, 23.27], [6.13, 6.12, 23.25], [6.15, 4.08, 24.64], [4.15, 6.01, 25.67], [6.13, 8.17, 6.88], [4.09, 10.21, 7.99], [4.09, 8.17, 9.4], [6.12, 10.21, 9.4], [6.13, 8.17, 10.79], [4.08, 10.21, 11.85], [6.13, 8.17, 13.9], [4.08, 10.21, 14.94], [4.08, 8.17, 16.35], [6.13, 10.21, 16.35], [6.13, 8.17, 17.75], [4.08, 10.21, 18.79], [6.13, 8.17, 20.84], [4.08, 10.23, 21.86], [4.1, 8.14, 23.26], [6.11, 10.23, 23.25], [6.13, 8.18, 24.7], [4.11, 10.19, 25.54], [7.22, 0.32, 37.92], [1.78, 11.55, 37.69], [0.41, 10.53, 35.5], [0.41, 1.34, 35.58], [7.22, 0.32, 33.13], [1.77, 11.55, 33.13], [0.4, 10.54, 30.78], [0.41, 1.36, 30.68], [7.27, 0.29, 28.38], [1.83, 11.58, 28.57], [7.22, 6.44, 37.92], [1.78, 5.42, 37.69], [0.41, 4.4, 35.5], [0.41, 7.46, 35.58], [7.22, 6.44, 33.13], [1.77, 5.42, 33.13], [0.41, 4.4, 30.76], [0.42, 7.46, 30.71], [7.27, 6.4, 28.33], [1.79, 5.4, 28.55], [1.77, 2.36, 37.92], [4.5, 1.34, 37.69], [3.14, 0.32, 35.5], [3.14, 3.38, 35.58], [1.77, 2.36, 33.13], [4.5, 1.34, 33.13], [3.15, 0.31, 30.74], [3.13, 3.36, 30.66], [1.78, 2.34, 28.34], [4.6, 1.2, 28.43], [1.77, 8.49, 37.92], [4.5, 7.46, 37.69], [3.14, 6.44, 35.5], [3.14, 9.5, 35.58], [1.77, 8.49, 33.13], [4.5, 7.47, 33.13], [3.15, 6.43, 30.77], [3.13, 9.51, 30.73], [1.76, 8.53, 28.49], [4.51, 7.47, 28.53], [4.5, 4.4, 37.92], [7.22, 3.38, 37.69], [5.86, 2.36, 35.5], [5.86, 5.42, 35.58], [4.5, 4.4, 33.13], [7.22, 3.38, 33.13], [5.85, 2.37, 30.73], [5.85, 5.4, 30.68], [4.45, 4.47, 28.29], [7.14, 3.45, 28.53], [4.5, 10.53, 37.92], [7.22, 9.51, 37.69], [5.86, 8.49, 35.5], [5.86, 11.55, 35.58], [4.5, 10.53, 33.13], [7.22, 9.51, 33.13], [5.86, 8.48, 30.73], [5.86, 11.58, 30.68], [4.51, 10.51, 28.28], [7.19, 9.5, 28.52]], "relaxed_positions_A": [[2.04, 0.0, 6.88], [0.0, 2.05, 7.99], [0.0, 0.0, 9.4], [2.04, 2.04, 9.4], [2.04, 0.0, 10.79], [0.0, 2.04, 11.85], [2.04, 0.0, 13.9], [0.0, 2.04, 14.94], [0.0, 0.0, 16.35], [2.04, 2.04, 16.35], [2.04, 0.0, 17.75], [0.0, 2.04, 18.79], [2.04, 0.0, 20.84], [0.02, 2.03, 21.88], [0.01, 0.02, 23.26], [2.05, 2.04, 23.34], [2.04, 12.22, 24.78], [0.02, 1.91, 25.76], [2.04, 4.09, 6.88], [0.0, 6.13, 7.99], [0.0, 4.09, 9.4], [2.04, 6.13, 9.4], [2.04, 4.09, 10.79], [0.0, 6.13, 11.85], [2.04, 4.08, 13.9], [0.0, 6.13, 14.94], [0.0, 4.08, 16.35], [2.04, 6.13, 16.35], [2.04, 4.08, 17.75], [0.0, 6.13, 18.79], [2.04, 4.08, 20.84], [8.15, 6.12, 21.84], [8.17, 4.06, 23.29], [2.03, 6.11, 23.24], [2.01, 4.14, 24.69], [8.1, 6.23, 25.57], [2.04, 8.17, 6.88], [0.0, 10.21, 7.99], [0.0, 8.17, 9.4], [2.04, 10.21, 9.4], [2.04, 8.17, 10.79], [0.0, 10.21, 11.85], [2.04, 8.17, 13.9], [0.0, 10.21, 14.94], [0.0, 8.17, 16.35], [2.04, 10.21, 16.35], [2.04, 8.17, 17.75], [0.0, 10.21, 18.79], [2.04, 8.17, 20.84], [0.01, 10.22, 21.87], [8.17, 8.16, 23.2], [2.07, 10.22, 23.24], [2.05, 8.15, 24.52], [0.02, 10.18, 25.54], [6.13, 0.0, 6.88], [4.09, 2.05, 7.99], [4.09, 0.0, 9.4], [6.12, 2.04, 9.4], [6.13, 0.0, 10.79], [4.08, 2.04, 11.85], [6.13, 0.0, 13.9], [4.08, 2.04, 14.94], [4.08, 0.0, 16.35], [6.13, 2.04, 16.35], [6.13, 0.0, 17.75], [4.08, 2.04, 18.79], [6.13, 0.0, 20.84], [4.06, 2.04, 21.86], [4.07, 0.05, 23.32], [6.1, 2.03, 23.32], [6.13, 12.22, 24.58], [3.91, 2.29, 26.09], [6.13, 4.09, 6.88], [4.09, 6.13, 7.99], [4.09, 4.09, 9.4], [6.12, 6.13, 9.4], [6.13, 4.09, 10.79], [4.08, 6.13, 11.85], [6.13, 4.08, 13.9], [4.08, 6.13, 14.94], [4.08, 4.08, 16.35], [6.13, 6.13, 16.35], [6.13, 4.08, 17.75], [4.08, 6.13, 18.79], [6.13, 4.08, 20.84], [4.1, 6.1, 21.86], [4.08, 4.03, 23.28], [6.13, 6.1, 23.23], [6.15, 4.06, 24.68], [4.15, 6.02, 25.59], [6.13, 8.17, 6.88], [4.09, 10.21, 7.99], [4.09, 8.17, 9.4], [6.12, 10.21, 9.4], [6.13, 8.17, 10.79], [4.08, 10.21, 11.85], [6.13, 8.17, 13.9], [4.08, 10.21, 14.94], [4.08, 8.17, 16.35], [6.13, 10.21, 16.35], [6.13, 8.17, 17.75], [4.08, 10.21, 18.79], [6.13, 8.17, 20.84], [4.08, 10.22, 21.84], [4.09, 8.15, 23.22], [6.11, 10.22, 23.21], [6.12, 8.18, 24.63], [4.11, 10.18, 25.52], [7.2, 0.36, 38.15], [1.76, 11.59, 37.92], [0.4, 10.57, 35.72], [0.4, 1.37, 35.81], [7.2, 0.36, 33.35], [1.76, 11.59, 33.35], [0.39, 10.58, 30.94], [0.41, 1.37, 30.78], [7.35, 0.27, 28.34], [1.85, 11.59, 28.65], [7.2, 6.48, 38.15], [1.76, 5.46, 37.92], [0.4, 4.44, 35.72], [0.4, 7.5, 35.81], [7.2, 6.48, 33.35], [1.76, 5.46, 33.35], [0.4, 4.42, 30.91], [0.41, 7.49, 30.82], [7.28, 6.4, 28.35], [1.78, 5.42, 28.64], [1.76, 2.4, 38.15], [4.48, 1.37, 37.92], [3.12, 0.36, 35.72], [3.12, 3.42, 35.81], [1.76, 2.4, 33.35], [4.48, 1.38, 33.35], [3.15, 0.35, 30.88], [3.13, 3.4, 30.76], [1.77, 2.38, 28.38], [4.69, 1.14, 28.47], [1.76, 8.52, 38.15], [4.48, 7.5, 37.92], [3.12, 6.48, 35.72], [3.12, 9.54, 35.81], [1.76, 8.52, 33.35], [4.48, 7.5, 33.35], [3.13, 6.46, 30.92], [3.11, 9.54, 30.83], [1.73, 8.58, 28.51], [4.51, 7.47, 28.65], [4.48, 4.44, 38.15], [7.21, 3.42, 37.92], [5.84, 2.4, 35.72], [5.84, 5.46, 35.81], [4.48, 4.44, 33.35], [7.2, 3.42, 33.35], [5.84, 2.4, 30.83], [5.84, 5.44, 30.81], [4.42, 4.56, 28.29], [7.17, 3.44, 28.61], [4.48, 10.57, 38.15], [7.21, 9.54, 37.92], [5.84, 8.53, 35.72], [5.84, 11.58, 35.81], [4.48, 10.57, 33.35], [7.2, 9.55, 33.35], [5.84, 8.5, 30.89], [5.86, 11.61, 30.79], [4.51, 10.51, 28.33], [7.18, 9.5, 28.68]], "largest_force_eV_per_A": 0.075}, "notes_on_the_results": {"known_limit": "Against measurements of liquid metals on crystals with a gap, this method's works of separation did worse than predicting no change. They are those of ideal, clean faces, and can be many times the measured ones, above all on diamond, SiC and nitrides. Where our DFT code holds a lanthanide's 4f shell in the core, it uses pslibrary's PAW files with an added f projector. That projector was set by agreement with VASP, so a repeat in VASP isn't wholly independent. "}, "run_times": ["structure search with the learned potential PET-MAD and D3 (168 atoms): 148 s on 16 vCPUs (AMD EPYC).", "r²SCAN+rVV10 potentials and edges of a bulk crystal in our DFT code (6 atoms): 6 s on 16 vCPUs (AMD EPYC).", "HSE06 band edges of a bulk crystal in our DFT code (6 atoms): 14 s on 16 vCPUs (Intel Xeon).", "r²SCAN+rVV10 relaxation of a slab in our DFT code, 3 runs (60 to 168 atoms): 55 to 467 s each on 16 vCPUs (AMD EPYC).", "r²SCAN+rVV10 single point of a slab in our DFT code (168 atoms): 249 s on 60 vCPUs (Intel Xeon).", "r²SCAN+rVV10 single point of a slab in our DFT code, 2 runs (60 to 108 atoms): 43 to 55 s each on 16 vCPUs (AMD EPYC, Intel Xeon)."]}